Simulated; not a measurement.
{"series": "Local modes of Mg_Hf–S_O in monoclinic HfO₂, by charge", "what_changes": "the charge", "about": "These values are gathered from the members' own records, and the series may have further members that aren't given here. A pair of members is compared in the methods that have both. The methods disagree on it if two put it in opposite orders, each by more than any stated margin, and it's otherwise too close to tell if one is within that margin. Signs are counted likewise. A percentage is null where the mean size is within the margin. Agreement between methods doesn't show that they're right.", "quantities": [{"quantity": "the harmonic wavenumber of the highest local vibrational mode of the defect's light atoms and their neighbours, in cm⁻¹", "methods_and_checks": ["Plane-wave PAW DFT in VASP, by finite displacements, in cells of 64 to 224 sites. Each method relaxes the defect itself, on one fixed lattice. A mode counts as local only outside the host's phonon bands, so a defect with none may still vibrate faster than one whose mode lies in a gap between them. Another method's value is for the mode that is highest in r²SCAN, though it may not be that method's own highest. It's r²SCAN's value times their ratio, which may be from a smaller cell or fewer k-points. A small v is a vacancy. For modes of heavier atoms, r²SCAN passed a check against 45 measured lines in semiconductors, with none in an oxide. It found no mode for one. Its harmonic values of the rest were 2.0% off on average and 9% at worst, and its changes between defects in one host were 8% off, with the right sign in 269 of the 270 that were over 3%. HSE06 was about 2% off, and PBEsol and RPBE 3 to 4% too low."], "members": [{"member": "+2", "note": "In r²SCAN it lies 13% above the host's phonon bands. The light atom with the largest share is S (27%), which is nearest to O at 1.57 Å and O at 1.62 Å.", "r²SCAN": 930.0, "HSE06": 964.0, "PBEsol": 904.0, "RPBE": 905.0}, {"member": "+4", "note": "In r²SCAN it lies 24% above the host's phonon bands. The light atom with the largest share is S (37%), which is nearest to O at 1.52 Å and O at 1.52 Å.", "r²SCAN": 1020.0, "HSE06": 1055.0, "PBEsol": 980.0, "RPBE": 982.0}], "agreement": {"margin": 10.0, "all methods": {"on_each_member's_sign": {"agree": 2, "disagree": 0}, "on_each_pair's_order": {"agree": 1, "disagree": 0}}, "HSE06 against r²SCAN": {"on_each_member's_sign": {"agree": 2, "disagree": 0}, "on_each_pair's_order": {"agree": 1, "disagree": 0}, "mean_difference": 34.5, "mean_absolute_difference_as_percent_of_the_mean_size": 3.5, "mean_absolute_difference_in_changes_between_members_as_percent_of_their_mean_size": 1.1}, "PBEsol against r²SCAN": {"on_each_member's_sign": {"agree": 2, "disagree": 0}, "on_each_pair's_order": {"agree": 1, "disagree": 0}, "mean_difference": -33.0, "mean_absolute_difference_as_percent_of_the_mean_size": 3.4, "mean_absolute_difference_in_changes_between_members_as_percent_of_their_mean_size": 15.6}, "RPBE against r²SCAN": {"on_each_member's_sign": {"agree": 2, "disagree": 0}, "on_each_pair's_order": {"agree": 1, "disagree": 0}, "mean_difference": -31.5, "mean_absolute_difference_as_percent_of_the_mean_size": 3.2, "mean_absolute_difference_in_changes_between_members_as_percent_of_their_mean_size": 14.4}}}]}